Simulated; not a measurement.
{"formula": "YZr2Rh2", "space_group": "I4/mmm", "property": "magnetic ground state among collinear orders", "method": {"name": "r²SCAN", "program": "dft", "known_error": "On metals with no moment on V to Ni or in an f shell in our tests, it told rightly whether a magnet has a net moment or is an antiferromagnet in 4 of 7, gave moments to 7 of 18 that have no magnetic order, and made weak magnets' moments several times too large. Its competing phases and elements may have used any of our builds. Put on one zero, their energies agreed within 0.13 meV per atom in nine of ten, but about one magnetic run in fifty ended in another state."}, "structure": {"cell": {"a": 4.52, "c": 10.699}, "sites": [["Y", "2a", 0, 0, 0], ["Zr", "4d", 0, 0.5, 0.25], ["Rh", "4e", 0, 0, 0.3812]], "relaxed_in": "r²SCAN", "starting_structure": "a guess, made by putting other elements into a known structure and scaling its cell"}, "values": {"magnetic_order": "none", "kind_of_order_is_decided_in_this_method": true, "net_moment_μB_per_formula_unit": 0.0}, "ground_state": {"method": "r²SCAN", "program": "dft", "energy_above_hull_meV_per_atom": 92}, "notes_on_the_results": {"notes": ["No lower state came from starting with parallel or opposed spins."]}}